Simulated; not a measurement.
{"title": "Ordered monolayers of R–SH (R = ethyl) on bare wurtzite ZnO(10-10)", "method": "Plane-wave PAW DFT in VASP 6.6.1, at 0 K with no vibrations. rev-vdW-DF2 relaxed the structures, and r²SCAN+rVV10, optB88-vdW and BEEF-vdW are single points on those. The three vdW-DFs use VASP's recommended PAW datasets at 500 eV, and r²SCAN+rVV10 harder ones at 600 eV. The single points have real-space projectors, a dipole correction and on a metal a finer mesh of k-points than the relaxations. Smearing is Gaussian, of 0.15 eV on a metal and otherwise 0.03, and energies are extrapolated to none. At each density, rigid molecules with extended chains were packed from random starts, the learned potential PET-MAD-S with D3 relaxed and varied the best of those, and DFT relaxed the lowest few. The free molecule is the lowest of up to four conformers, with its chain extended. A second search on the potential began from the lowest arrangements of the heads and their protons that it had found with ethyl tails.", "known_errors": "This kind of calculation missed our marks against measured monolayers, each of which was compared at its measured density, or else at the one with the lowest energy per molecule. For 33 layers the change of work function was off by 0.5 to 0.6 eV (69 to 87%, by the functional), mostly too negative, which is about as poor as guessing one value. Only 8 of those were measured from a clean face, and there rev-vdW-DF2 was off by 0.4 eV (56%). The tilts of 22 were off by 23° (109%), mostly too large. The thicknesses of 13 were off by 18%, and the densities of 18 by 19%, both mostly too small. The energies are unchecked. A second, harder search of 55 random layers found a packing over 0.1 eV lower for 3 of them, by up to 0.3 eV (16%). It moved their changes of work function, which depend strongly on the packing, by about 0.14 eV (12%) on average, and by up to 1.6 eV. Finer k-points moved 16 layers' energies by at most 0.02 eV (0.3% on average). The layer is a perfect crystal with at most three molecules in its cell, on a flat face. So small a cell can space the heads unevenly, which overstates a layer's crowding. A real layer has disordered chains, domains and pinholes, and may rebuild the face, as thiolates do on Cu, Ag and Au by binding adatoms. The search started from the stated form of the head, with acidic protons free to move, so another form may be lower. No barrier to forming the layer, or to its falling apart, was calculated. The energies leave out the entropy that a gas loses on binding, and any solvent, so they don't by themselves say which density forms. ", "face": {"name": "bare wurtzite ZnO(10-10)", "made": "The slab was cut from the bulk crystal, with 4 bilayers, of which the lowest 2 are held. Its back is bare and relaxed. It keeps the lattice constants of r²SCAN+rVV10, and was relaxed again in each layer's own cell."}, "molecule": {"formula": "C₂H₆S", "smiles": "SCC", "R": "ethyl"}, "equation": "R–SH → RS* + H*", "notation": "* marks what is on the face, and a negative energy is downhill from the clean face and the gas. The H* is on one of the face's anions. A tilt is from the face's normal, and the thickness runs from the clean face's highest atom to each molecule's highest, both other than H, and is averaged over the cell's molecules. The change of work function is that of the vacuum level over the face, against that under the slab. It leaves out band bending.", "layers": [{"molecules_per_nm²": 4.47, "area_per_molecule_Å²": 22.3, "molecules_in_the_cell": 3, "k_points": "2×2", "energy_of_the_equation_per_molecule_eV": {"rev-vdW-DF2": -1.88, "r²SCAN+rVV10": -2.06, "optB88-vdW": -2.01, "BEEF-vdW": -1.62}, "energy_per_area_in_rev-vdW-DF2_eV_per_nm²": -8.4, "change_of_work_function_eV": {"rev-vdW-DF2": -0.84, "r²SCAN+rVV10": -0.77, "optB88-vdW": -0.83, "BEEF-vdW": -0.71}, "thickness_Å": 3.8, "each_molecule's_bonds_to_the_face_Å": ["S–Zn 2.34, S–Zn 2.48", "S–Zn 2.26", "S–Zn 2.34, S–Zn 2.61"], "packings_relaxed_with_the_potential": 444, "DFT's_other_packings_above_it_eV_per_molecule": [0.03, 0.03, 0.03]}, {"molecules_per_nm²": 3.98, "area_per_molecule_Å²": 25.1, "molecules_in_the_cell": 2, "k_points": "2×3", "energy_of_the_equation_per_molecule_eV": {"rev-vdW-DF2": -1.95, "r²SCAN+rVV10": -2.11, "optB88-vdW": -2.07, "BEEF-vdW": -1.72}, "energy_per_area_in_rev-vdW-DF2_eV_per_nm²": -7.7, "change_of_work_function_eV": {"rev-vdW-DF2": -0.68, "r²SCAN+rVV10": -0.59, "optB88-vdW": -0.67, "BEEF-vdW": -0.55}, "thickness_Å": 3.7, "each_molecule's_bonds_to_the_face_Å": ["S–Zn 2.27", "S–Zn 2.35, S–Zn 2.43"], "packings_relaxed_with_the_potential": 335, "DFT's_other_packings_above_it_eV_per_molecule": [0.0, 0.0, 0.04]}, {"molecules_per_nm²": 2.98, "area_per_molecule_Å²": 33.5, "molecules_in_the_cell": 1, "k_points": "3×3", "energy_of_the_equation_per_molecule_eV": {"rev-vdW-DF2": -2.01, "r²SCAN+rVV10": -2.18, "optB88-vdW": -2.13, "BEEF-vdW": -1.85}, "energy_per_area_in_rev-vdW-DF2_eV_per_nm²": -6.0, "change_of_work_function_eV": {"rev-vdW-DF2": -1.13, "r²SCAN+rVV10": -1.08, "optB88-vdW": -1.12, "BEEF-vdW": -1.02}, "thickness_Å": 3.6, "each_molecule's_bonds_to_the_face_Å": ["S–Zn 2.38, S–Zn 2.42"], "packings_relaxed_with_the_potential": 159, "DFT's_other_packings_above_it_eV_per_molecule": [0.0, 0.15]}], "between_the_densities": {"molecules_per_nm²_with_the_lowest_energy_per_molecule": {"rev-vdW-DF2": 2.98, "r²SCAN+rVV10": 2.98, "optB88-vdW": 2.98, "BEEF-vdW": 2.98}, "one_density_is_within_0.05_eV_of_the_lowest_in_every_method": true, "energy_of_each_added_molecule_eV": {"from 2.98 to 3.98 per nm²": {"rev-vdW-DF2": -1.8, "r²SCAN+rVV10": -1.9, "optB88-vdW": -1.9, "BEEF-vdW": -1.3}, "from 3.98 to 4.47 per nm²": {"rev-vdW-DF2": -1.4, "r²SCAN+rVV10": -1.6, "optB88-vdW": -1.5, "BEEF-vdW": -0.9}}, "note": "An added molecule's energy is a small difference between two layers, which magnifies their errors several times."}, "structure_of_one_layer": {"molecules_per_nm²": 4.47, "cell_Å": [[-6.451, 5.196, 0.0], [-6.451, -5.196, 0.0], [0.0, 0.0, 30.0]], "atoms_Å": ["Zn -1.62 0.16 1.34 held", "O -8.07 1.97 1.00 held", "Zn -9.68 2.58 1.82 held", "O -3.23 -0.66 1.96 held", "Zn -3.23 -0.02 3.88 held", "O -9.67 1.94 3.77 held", "Zn -8.06 2.56 4.68 held", "O -1.61 -0.67 4.76 held", "Zn -1.61 -0.03 6.64", "O -8.06 1.95 6.60", "Zn -9.66 2.50 7.64", "O -3.22 -0.70 7.59", "Zn -3.22 0.03 9.38", "O -9.63 1.94 9.59", "Zn -7.96 2.37 10.56", "O -1.62 -0.74 10.38", "Zn -11.30 0.16 1.34 held", "O -4.84 1.97 1.00 held", "Zn -6.45 2.58 1.82 held", "O -6.46 4.54 1.96 held", "Zn -6.45 5.18 3.88 held", "O -6.45 1.94 3.77 held", "Zn -4.84 2.56 4.68 held", "O -11.29 -0.67 4.76 held", "Zn -11.29 -0.02 6.64", "O -4.83 1.93 6.56", "Zn -6.42 2.53 7.57", "O -6.45 4.53 7.60", "Zn -6.43 5.16 9.44", "O -6.37 1.92 9.42", "Zn -4.85 2.43 10.74", "O -11.29 -0.71 10.47", "Zn -8.07 0.16 1.34 held", "O -8.07 -3.22 1.00 held", "Zn -3.23 2.58 1.82 held", "O -9.68 -0.66 1.96 held", "Zn -9.68 -0.02 3.88 held", "O -3.22 1.94 3.77 held", "Zn -8.06 -2.64 4.68 held", "O -8.06 -0.67 4.76 held", "Zn -8.05 -0.04 6.65", "O -8.07 -3.25 6.60", "Zn -3.24 2.58 7.56", "O -9.68 -0.62 7.62", "Zn -9.59 -0.08 9.54", "O -3.31 1.97 9.42", "Zn -8.14 -2.59 10.54", "O -8.03 -0.67 10.49", "Zn -4.84 0.16 1.34 held", "O -4.84 -3.22 1.00 held", "Zn -6.45 -2.62 1.82 held", "O -6.46 -0.66 1.96 held", "Zn -6.45 -0.02 3.88 held", "O -6.45 -3.26 3.77 held", "Zn -4.84 -2.64 4.68 held", "O -4.84 -0.67 4.76 held", "Zn -4.83 -0.04 6.64", "O -4.84 -3.24 6.62", "Zn -6.47 -2.66 7.61", "O -6.44 -0.68 7.60", "Zn -6.52 -0.05 9.48", "O -6.50 -3.26 9.52", "Zn -4.86 -2.78 10.59", "O -4.80 -0.73 10.41", "S -6.62 2.38 12.47", "C -6.46 0.68 13.18", "C -6.78 0.67 14.66", "H -7.10 -0.00 12.59", "H -5.41 0.38 13.04", "H -6.11 1.34 15.22", "H -6.66 -0.35 15.06", "H -7.82 0.99 14.86", "S -5.34 -3.66 12.62", "C -3.82 -3.42 13.63", "C -3.58 -1.97 14.04", "H -3.95 -4.06 14.52", "H -2.95 -3.81 13.07", "H -3.42 -1.33 13.16", "H -2.67 -1.89 14.66", "H -4.44 -1.58 14.60", "S -2.90 1.47 12.19", "C -2.67 2.12 13.89", "C -3.15 3.55 14.03", "H -3.22 1.44 14.56", "H -1.59 2.02 14.11", "H -2.61 4.21 13.33", "H -2.96 3.92 15.06", "H -4.23 3.64 13.83", "H -1.70 -0.30 11.27", "H -11.35 -0.21 11.34", "H -4.75 -0.37 11.32"]}, "run_times": ["rev-vdW-DF2 relaxation of a molecule in VASP, with the learned potential PET-MAD-S choosing the steps, 2 runs (9 atoms): 448 to 535 s each on 8 vCPUs (AMD EPYC, Intel Xeon).", "single points of a molecule in VASP, in rev-vdW-DF2, optB88-vdW, BEEF-vdW (9 atoms): 409 s on 8 vCPUs (AMD EPYC).", "single points of a molecule in VASP, in r²SCAN+rVV10 (9 atoms): 461 s on 8 vCPUs (AMD EPYC).", "search over packings with the learned potential PET-MAD-S and D3, 10 runs (66 to 91 atoms): 254 to 707 s each on 32 vCPUs (AMD EPYC, Intel Xeon).", "rev-vdW-DF2 relaxation in VASP, with the learned potential PET-MAD-S choosing the steps, 12 runs (64 to 91 atoms): 239 to 727 s each on 32 vCPUs (AMD EPYC, Intel Xeon).", "single points in VASP, in rev-vdW-DF2, optB88-vdW, BEEF-vdW, 3 runs (64 to 91 atoms): 351 to 752 s each on 32 vCPUs (AMD EPYC, Intel Xeon).", "single points in VASP, in r²SCAN+rVV10, 6 runs (32 to 91 atoms): 352 to 947 s each on 32 vCPUs (AMD EPYC, Intel Xeon).", "single points in VASP, in rev-vdW-DF2, with spin, 2 runs (66 to 91 atoms): 259 to 411 s each on 32 vCPUs (AMD EPYC, Intel Xeon).", "rev-vdW-DF2 relaxation in VASP, with the learned potential PET-MAD-S choosing the steps, 9 runs (32 to 48 atoms): 285 to 665 s each on 16 vCPUs (AMD EPYC, Intel Xeon).", "single points in VASP, in rev-vdW-DF2, optB88-vdW, BEEF-vdW, 3 runs (32 to 48 atoms): 493 to 747 s each on 16 vCPUs (AMD EPYC).", "search over packings with the learned potential PET-MAD-S and D3, 5 runs (41 atoms): 111 to 242 s each on 16 vCPUs (AMD EPYC).", "single points in VASP, in rev-vdW-DF2, with spin (41 atoms): 462 s on 16 vCPUs (AMD EPYC)."]}